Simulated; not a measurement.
{"series": "Wet etching by HO₂⁻, keeping its O–O bond, with 3 further water molecules: B–OSi(OH)₃, with OH or F on the centre", "what_changes": "the number of F groups on the centre", "about": "These values are gathered from the members' own records, and the series may have further members that aren't given here. A pair of members is compared in the methods that have both. The methods disagree on it if two put it in opposite orders, each by more than any stated margin, and it's otherwise too close to tell if one is within that margin. Signs are counted likewise. A percentage is null where the mean size is within the margin. Agreement between methods doesn't show that they're right.", "quantities": [{"quantity": "the free-energy barrier at 25 °C, in kJ/mol, as the largest rise from the separate reactants, their complex or an intermediate", "methods_and_checks": ["Each cluster is a free molecule, whose name gives the bond that breaks after a dash, or as atoms 1 and 2 of its SMILES, and one step's rate isn't a film's etch rate. The functionals' values are def2-TZVPD single points by PySCF 2.15.1, in SMD water unless another continuum is named, on B3LYP-D4's structures, which a learned potential proposed, and with B3LYP-D4's vibrations. Any CCSD(T) is Psi4 1.11's DLPNO, with MP2's correction to the basis limit and ωB97M-V's solvation. The separate reactants are the cluster alone, and the etchant with its waters, each at 1 mol/L but for water, which is pure. Every method's barrier is along the path whose top is the lowest found by ωB97M-V, though it may start from a minimum beside that path, and every method's highest free energy is on that same path, which needn't be the lowest by the other methods. These calculations missed their check against measurements. ωB97M-V's barriers are 13 kJ/mol (17%) off on average for molecules in water, and order 49 of 53 clearly different pairs rightly, but its differences are about as far off as the measured ones are large. Against films' etch rates it's 27 kJ/mol (30%) off for Si, Ge and their compounds, and 44 (54%) too low for metals' oxides. It orders only 24 of 35 clear pairs of films rightly, and wrongly makes nitride faster than silica in dilute HF, and Ge slower than Si in H₂O₂."], "members": [{"member": "B(OH)₂–OSi(OH)₃", "note": "Associative.", "ωB97M-V": 49.6, "PBE0-D3(BJ)": 49.6, "r²SCAN-D4": 46.7, "LC-ωPBE-D3(BJ)": 52.4, "ωB97M-V in C-PCM": 48.3}, {"member": "B(OH)F–OSi(OH)₃", "note": "Associative.", "ωB97M-V": 80.9, "PBE0-D3(BJ)": 82.5, "r²SCAN-D4": 77.8, "LC-ωPBE-D3(BJ)": 85.5, "ωB97M-V in C-PCM": 84.9}, {"member": "BF₂–OSi(OH)₃", "note": "Associative. Its record lists a doubt.", "ωB97M-V": 110.7, "PBE0-D3(BJ)": 107.2, "r²SCAN-D4": 104.6, "LC-ωPBE-D3(BJ)": 115.9, "ωB97M-V in C-PCM": 113.4}], "agreement": {"margin": 4.0, "all methods": {"on_each_member's_sign": {"agree": 3, "disagree": 0}, "on_each_pair's_order": {"agree": 3, "disagree": 0}}, "PBE0-D3(BJ) against ωB97M-V": {"on_each_member's_sign": {"agree": 3, "disagree": 0}, "on_each_pair's_order": {"agree": 3, "disagree": 0}, "mean_difference": -0.633, "mean_absolute_difference_as_percent_of_the_mean_size": 2.1, "mean_absolute_difference_in_changes_between_members_as_percent_of_their_mean_size": 8.3}, "r²SCAN-D4 against ωB97M-V": {"on_each_member's_sign": {"agree": 3, "disagree": 0}, "on_each_pair's_order": {"agree": 3, "disagree": 0}, "mean_difference": -4.03, "mean_absolute_difference_as_percent_of_the_mean_size": 5.0, "mean_absolute_difference_in_changes_between_members_as_percent_of_their_mean_size": 5.2}, "LC-ωPBE-D3(BJ) against ωB97M-V": {"on_each_member's_sign": {"agree": 3, "disagree": 0}, "on_each_pair's_order": {"agree": 3, "disagree": 0}, "mean_difference": 4.2, "mean_absolute_difference_as_percent_of_the_mean_size": 5.2, "mean_absolute_difference_in_changes_between_members_as_percent_of_their_mean_size": 3.9}, "ωB97M-V in C-PCM against ωB97M-V": {"on_each_member's_sign": {"agree": 3, "disagree": 0}, "on_each_pair's_order": {"agree": 3, "disagree": 0}, "mean_difference": 1.8, "mean_absolute_difference_as_percent_of_the_mean_size": 3.3, "mean_absolute_difference_in_changes_between_members_as_percent_of_their_mean_size": 8.7}}}, {"quantity": "the path's highest free energy above the separate reactants at 25 °C, in kJ/mol", "methods_and_checks": ["Each cluster is a free molecule, whose name gives the bond that breaks after a dash, or as atoms 1 and 2 of its SMILES, and one step's rate isn't a film's etch rate. The functionals' values are def2-TZVPD single points by PySCF 2.15.1, in SMD water unless another continuum is named, on B3LYP-D4's structures, which a learned potential proposed, and with B3LYP-D4's vibrations. Any CCSD(T) is Psi4 1.11's DLPNO, with MP2's correction to the basis limit and ωB97M-V's solvation. The separate reactants are the cluster alone, and the etchant with its waters, each at 1 mol/L but for water, which is pure. Every method's barrier is along the path whose top is the lowest found by ωB97M-V, though it may start from a minimum beside that path, and every method's highest free energy is on that same path, which needn't be the lowest by the other methods. These calculations missed their check against measurements. ωB97M-V's barriers are 13 kJ/mol (17%) off on average for molecules in water, and order 49 of 53 clearly different pairs rightly, but its differences are about as far off as the measured ones are large. Against films' etch rates it's 27 kJ/mol (30%) off for Si, Ge and their compounds, and 44 (54%) too low for metals' oxides. It orders only 24 of 35 clear pairs of films rightly, and wrongly makes nitride faster than silica in dilute HF, and Ge slower than Si in H₂O₂."], "members": [{"member": "B(OH)₂–OSi(OH)₃", "ωB97M-V": 26.5, "PBE0-D3(BJ)": 27.6, "r²SCAN-D4": 18.7, "LC-ωPBE-D3(BJ)": 34.1, "ωB97M-V in C-PCM": 17.9}, {"member": "B(OH)F–OSi(OH)₃", "ωB97M-V": 21.9, "PBE0-D3(BJ)": 24.9, "r²SCAN-D4": 14.3, "LC-ωPBE-D3(BJ)": 30.2, "ωB97M-V in C-PCM": 17.6}, {"member": "BF₂–OSi(OH)₃", "ωB97M-V": 10.9, "PBE0-D3(BJ)": 8.5, "r²SCAN-D4": 1.9, "LC-ωPBE-D3(BJ)": 17.5, "ωB97M-V in C-PCM": 4.5}], "agreement": {"margin": 4.0, "all methods": {"on_each_member's_sign": {"agree": 2, "disagree": 0, "too_close_to_tell": 1}, "on_each_pair's_order": {"agree": 2, "disagree": 0, "too_close_to_tell": 1}}, "PBE0-D3(BJ) against ωB97M-V": {"on_each_member's_sign": {"agree": 3, "disagree": 0}, "on_each_pair's_order": {"agree": 2, "disagree": 0, "too_close_to_tell": 1}, "mean_difference": 0.567, "mean_absolute_difference_as_percent_of_the_mean_size": 11.0, "mean_absolute_difference_in_changes_between_members_as_percent_of_their_mean_size": 34.6}, "r²SCAN-D4 against ωB97M-V": {"on_each_member's_sign": {"agree": 2, "disagree": 0, "too_close_to_tell": 1}, "on_each_pair's_order": {"agree": 3, "disagree": 0}, "mean_difference": -8.13, "mean_absolute_difference_as_percent_of_the_mean_size": 41.1, "mean_absolute_difference_in_changes_between_members_as_percent_of_their_mean_size": 9.0}, "LC-ωPBE-D3(BJ) against ωB97M-V": {"on_each_member's_sign": {"agree": 3, "disagree": 0}, "on_each_pair's_order": {"agree": 2, "disagree": 0, "too_close_to_tell": 1}, "mean_difference": 7.5, "mean_absolute_difference_as_percent_of_the_mean_size": 37.9, "mean_absolute_difference_in_changes_between_members_as_percent_of_their_mean_size": 10.9}, "ωB97M-V in C-PCM against ωB97M-V": {"on_each_member's_sign": {"agree": 3, "disagree": 0}, "on_each_pair's_order": {"agree": 2, "disagree": 0, "too_close_to_tell": 1}, "mean_difference": -6.43, "mean_absolute_difference_as_percent_of_the_mean_size": 32.5, "mean_absolute_difference_in_changes_between_members_as_percent_of_their_mean_size": 27.6}}}]}